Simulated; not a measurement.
{"series": "Core-level shifts of P in 4H-SiC", "what_changes": "its site, its partner and the charge", "about": "These values are gathered from the members' own records, and the series may have further members that aren't given here. A pair of members is compared in the methods that have both. The methods disagree on it if two put it in opposite orders, each by more than any stated margin, and it's otherwise too close to tell if one is within that margin. Signs are counted likewise. A percentage is null where the mean size is within the margin. Agreement between methods doesn't show that they're right.", "quantities": [{"quantity": "its P 2p shift, against the line of P_Si(+1) in the same crystal, in eV", "methods_and_checks": ["Each is a ΔSCF shift in VASP, with a whole core hole, on r²SCAN's structure in a cell of 160 sites, and is positive for a higher binding energy. A small v is a vacancy. This method missed its lab check: r²SCAN's shifts of hosts' atoms were a mean 56% off those measured for the same bonds at surfaces, at interfaces and in films, mostly too large at charged defects and too small at neutral ones, and its shifts of guests were 89% off. That of Si–H in silicon had the wrong sign, and no metal's line was checked. In our tests on a few gas molecules, the frozen core of this PAW file for P made P 2p shifts about 8% larger than all-electron ΔSCF's in PySCF."], "members": [{"member": "Al_Si–P_C(0)", "note": "The P has 3 Si at 2.13 Å and 1 Al at 2.23 Å. The site of C that holds P is of kind 2 of 2, which has 4 Si at 1.89 Å in the perfect crystal. The site of Si that holds Al is of kind 1 of 2, which has 4 C at 1.88 to 1.89 Å in the perfect crystal.", "r²SCAN": -3.92, "HSE06": -3.98, "PBEsol": -3.67}, {"member": "Al_Si–P_Si(0)", "note": "The P has 4 C at 1.77 to 1.83 Å. The site of Si that holds Al is of kind 1 of 2, which has 4 C at 1.88 to 1.89 Å in the perfect crystal. The site of Si that holds P is of kind 1 of 2, which has 4 C at 1.88 to 1.89 Å in the perfect crystal.", "r²SCAN": -0.48, "HSE06": -0.49, "PBEsol": -0.48}, {"member": "As_Si–P_Si(0)", "note": "The P has 4 C at 1.67 to 1.94 Å. The site of Si that holds As is of kind 1 of 2, which has 4 C at 1.88 to 1.89 Å in the perfect crystal. The site of Si that holds P is of kind 2 of 2, which has 4 C at 1.89 to 1.90 Å in the perfect crystal.", "r²SCAN": -1.33, "HSE06": -1.33, "PBEsol": -1.23}, {"member": "B_C–P_C(0)", "note": "The P has 4 Si at 2.14 to 2.15 Å. The site of C that holds B is of kind 2 of 2, which has 4 Si at 1.89 Å in the perfect crystal. The site of C that holds P is of kind 1 of 2, which has 4 Si at 1.88 to 1.90 Å in the perfect crystal.", "r²SCAN": -3.57, "HSE06": -3.63, "PBEsol": -3.35}, {"member": "B_C–P_Si(0)", "note": "The P has 3 C at 1.84 Å and 1 B at 1.85 Å. The site of C that holds B is of kind 2 of 2, which has 4 Si at 1.89 Å in the perfect crystal. The site of Si that holds P is of kind 1 of 2, which has 4 C at 1.88 to 1.89 Å in the perfect crystal.", "r²SCAN": -1.26, "HSE06": -1.27, "PBEsol": -1.19}, {"member": "B_Si–P_Si(0)", "note": "The P has 4 C at 1.82 to 1.84 Å. The site of Si that holds B is of kind 2 of 2, which has 4 C at 1.89 to 1.90 Å in the perfect crystal. The site of Si that holds P is of kind 1 of 2, which has 4 C at 1.88 to 1.89 Å in the perfect crystal.", "r²SCAN": -0.53, "HSE06": -0.53, "PBEsol": -0.5}, {"member": "Be_Si–P_C(-1)", "note": "The P has 1 Be at 2.05 Å and 3 Si at 2.14 Å. The site of Si that holds Be is of kind 2 of 2, which has 4 C at 1.89 to 1.90 Å in the perfect crystal. The site of C that holds P is of kind 2 of 2, which has 4 Si at 1.89 Å in the perfect crystal.", "r²SCAN": -4.51, "HSE06": -4.57, "PBEsol": -4.22}, {"member": "Be_Si–P_Si(-1)", "note": "The P has 4 C at 1.76 to 1.84 Å. The site of Si that holds P is of kind 1 of 2, which has 4 C at 1.88 to 1.89 Å in the perfect crystal. The site of Si that holds Be is of kind 2 of 2, which has 4 C at 1.89 to 1.90 Å in the perfect crystal.", "r²SCAN": -0.99, "HSE06": -0.99, "PBEsol": -0.96}, {"member": "C_Si–P_Si(+1)", "note": "The P has 4 C at 1.81 to 1.87 Å. The site of Si that holds C is of kind 1 of 2, which has 4 C at 1.88 to 1.89 Å in the perfect crystal. The site of Si that holds P is of kind 1 of 2, which has 4 C at 1.88 to 1.89 Å in the perfect crystal.", "r²SCAN": -0.04, "HSE06": -0.03, "PBEsol": -0.02}, {"member": "C_Si–P_Si(-1)", "note": "The P has 4 C at 1.70 to 1.84 Å. The site of Si that holds C is of kind 1 of 2, which has 4 C at 1.88 to 1.89 Å in the perfect crystal. The site of Si that holds P is of kind 1 of 2, which has 4 C at 1.88 to 1.89 Å in the perfect crystal.", "r²SCAN": -1.3, "HSE06": -1.3, "PBEsol": -1.26}, {"member": "Cl_C–P_C(0)", "note": "The P has 4 Si at 2.10 to 2.15 Å. The site of C that holds Cl is of kind 1 of 2, which has 4 Si at 1.88 to 1.90 Å in the perfect crystal. The site of C that holds P is of kind 2 of 2, which has 4 Si at 1.89 Å in the perfect crystal.", "r²SCAN": -3.55, "HSE06": -3.63, "PBEsol": -3.31}, {"member": "Cl_C–P_Si(+2)", "note": "The P has 3 C at 1.80 to 1.81 Å and 2 Si at 2.42 to 2.44 Å. The site of C that holds Cl is of kind 2 of 2, which has 4 Si at 1.89 Å in the perfect crystal. The site of Si that holds P is of kind 2 of 2, which has 4 C at 1.89 to 1.90 Å in the perfect crystal.", "r²SCAN": -1.61, "HSE06": -1.67, "PBEsol": -1.43}, {"member": "Cl_C–P_Si(0)", "note": "The P has 3 C at 1.81 Å and 3 Si at 2.47 Å. The site of C that holds Cl is of kind 1 of 2, which has 4 Si at 1.88 to 1.90 Å in the perfect crystal. The site of Si that holds P is of kind 2 of 2, which has 4 C at 1.89 to 1.90 Å in the perfect crystal.", "r²SCAN": -2.0, "HSE06": -2.07, "PBEsol": -1.84}, {"member": "F_C–P_C(+2)", "note": "The P has 4 Si at 2.16 to 2.22 Å. The site of C that holds F is of kind 2 of 2, which has 4 Si at 1.89 Å in the perfect crystal. The site of C that holds P is of kind 2 of 2, which has 4 Si at 1.89 Å in the perfect crystal.", "r²SCAN": -2.56, "HSE06": -2.61, "PBEsol": -2.38}, {"member": "F_C–P_C(0)", "note": "The P has 4 Si at 2.15 to 2.27 Å. The site of C that holds F is of kind 2 of 2, which has 4 Si at 1.89 Å in the perfect crystal. The site of C that holds P is of kind 2 of 2, which has 4 Si at 1.89 Å in the perfect crystal.", "r²SCAN": -3.75, "HSE06": -3.8, "PBEsol": -3.51}, {"member": "F_C–P_Si(+2)", "note": "The P has 3 C at 1.83 to 1.87 Å. The site of C that holds F is of kind 2 of 2, which has 4 Si at 1.89 Å in the perfect crystal. The site of Si that holds P is of kind 2 of 2, which has 4 C at 1.89 to 1.90 Å in the perfect crystal.", "r²SCAN": -1.55, "HSE06": -1.6, "PBEsol": -1.33}, {"member": "F_C–P_Si(0)", "note": "The P has 3 C at 1.85 to 1.88 Å. The site of Si that holds P is of kind 2 of 2, which has 4 C at 1.89 to 1.90 Å in the perfect crystal. The site of C that holds F is of kind 2 of 2, which has 4 Si at 1.89 Å in the perfect crystal.", "r²SCAN": -2.53, "HSE06": -2.57, "PBEsol": -2.31}, {"member": "Ga_Si–P_C(0)", "note": "The P has 3 Si at 2.12 to 2.13 Å and 1 Ga at 2.20 Å. The site of C that holds P is of kind 2 of 2, which has 4 Si at 1.89 Å in the perfect crystal. The site of Si that holds Ga is of kind 2 of 2, which has 4 C at 1.89 to 1.90 Å in the perfect crystal.", "r²SCAN": -3.85, "HSE06": -3.92, "PBEsol": -3.6}, {"member": "Ga_Si–P_Si(0)", "note": "The P has 4 C at 1.78 to 1.83 Å. The site of Si that holds Ga is of kind 2 of 2, which has 4 C at 1.89 to 1.90 Å in the perfect crystal. The site of Si that holds P is of kind 1 of 2, which has 4 C at 1.88 to 1.89 Å in the perfect crystal.", "r²SCAN": -0.49, "HSE06": -0.49, "PBEsol": -0.48}, {"member": "Ge_Si–P_Si(+1)", "note": "The P has 4 C at 1.81 to 1.82 Å. The site of Si that holds Ge is of kind 2 of 2, which has 4 C at 1.89 to 1.90 Å in the perfect crystal. The site of Si that holds P is of kind 1 of 2, which has 4 C at 1.88 to 1.89 Å in the perfect crystal.", "r²SCAN": -0.02, "HSE06": -0.02, "PBEsol": -0.02}, {"member": "Mg_Si–P_C(-1)", "note": "The P has 3 Si at 2.12 to 2.13 Å and 1 Mg at 2.32 Å. The site of C that holds P is of kind 2 of 2, which has 4 Si at 1.89 Å in the perfect crystal. The site of Si that holds Mg is of kind 1 of 2, which has 4 C at 1.88 to 1.89 Å in the perfect crystal.", "r²SCAN": -4.59, "HSE06": -4.65, "PBEsol": -4.3}, {"member": "Mg_Si–P_Si(-1)", "note": "The P has 4 C at 1.73 to 1.84 Å. The site of Si that holds Mg is of kind 1 of 2, which has 4 C at 1.88 to 1.89 Å in the perfect crystal. The site of Si that holds P is of kind 1 of 2, which has 4 C at 1.88 to 1.89 Å in the perfect crystal.", "r²SCAN": -0.96, "HSE06": -0.97, "PBEsol": -0.95}, {"member": "N_C–P_C(0)", "note": "The P has 4 Si at 2.15 to 2.29 Å. The site of C that holds N is of kind 2 of 2, which has 4 Si at 1.89 Å in the perfect crystal. The site of C that holds P is of kind 1 of 2, which has 4 Si at 1.88 to 1.90 Å in the perfect crystal.", "r²SCAN": -3.73, "HSE06": -3.8, "PBEsol": -3.49}, {"member": "N_C–P_Si(0)", "note": "The P has 3 C at 1.80 to 1.81 Å and 3 Si at 2.50 to 2.52 Å. The site of C that holds N is of kind 1 of 2, which has 4 Si at 1.88 to 1.90 Å in the perfect crystal. The site of Si that holds P is of kind 1 of 2, which has 4 C at 1.88 to 1.89 Å in the perfect crystal.", "r²SCAN": -2.17, "HSE06": -2.25, "PBEsol": -2.0}, {"member": "O_C–P_C(+1)", "note": "The P has 4 Si at 2.16 to 2.24 Å. The site of C that holds O is of kind 2 of 2, which has 4 Si at 1.89 Å in the perfect crystal. The site of C that holds P is of kind 2 of 2, which has 4 Si at 1.89 Å in the perfect crystal.", "r²SCAN": -3.02, "HSE06": -3.07, "PBEsol": -2.82}, {"member": "O_C–P_Si(+1)", "note": "The P has 3 C at 1.84 to 1.85 Å. The site of Si that holds P is of kind 1 of 2, which has 4 C at 1.88 to 1.89 Å in the perfect crystal. The site of C that holds O is of kind 1 of 2, which has 4 Si at 1.88 to 1.90 Å in the perfect crystal.", "r²SCAN": -2.2, "HSE06": -2.23, "PBEsol": -1.98}, {"member": "P_C(+1)", "note": "The P has 4 Si at 2.14 to 2.15 Å. The site of C that holds P is of kind 2 of 2, which has 4 Si at 1.89 Å in the perfect crystal.", "r²SCAN": -3.04, "HSE06": -3.1, "PBEsol": -2.84}, {"member": "P_C–C_i(+1)", "note": "The P has 4 Si at 2.15 to 2.29 Å. The site of C that holds P is of kind 2 of 2, which has 4 Si at 1.89 Å in the perfect crystal. The site of C that holds C and C is of kind 2 of 2, which has 4 Si at 1.89 Å in the perfect crystal. The two parts aren't bonded to each other, but lie on opposite sides of one Si.", "r²SCAN": -3.46, "HSE06": -3.53, "PBEsol": -3.22}, {"member": "P_C–C_i(-1)", "note": "The P has 4 Si at 2.15 to 2.32 Å. The site of C that holds P is of kind 2 of 2, which has 4 Si at 1.89 Å in the perfect crystal. The site of C that holds C and C is of kind 2 of 2, which has 4 Si at 1.89 Å in the perfect crystal. The two parts aren't bonded to each other, but lie on opposite sides of one Si.", "r²SCAN": -4.13, "HSE06": -4.2, "PBEsol": -3.88}, {"member": "P_C–F_i(0)", "note": "The P has 4 Si at 2.10 to 2.18 Å and 1 F at 2.25 Å. The site of C that holds P is of kind 1 of 2, which has 4 Si at 1.88 to 1.90 Å in the perfect crystal.", "r²SCAN": -3.56, "HSE06": -3.6, "PBEsol": -3.33}, {"member": "P_C–H_i(0)", "note": "The P has 4 Si at 2.14 to 2.23 Å. The site of C that holds P is of kind 2 of 2, which has 4 Si at 1.89 Å in the perfect crystal.", "r²SCAN": -3.75, "HSE06": -3.82, "PBEsol": -3.53}, {"member": "P_C–N_i(0)", "note": "The P has 4 Si at 2.15 to 2.30 Å. The site of C that holds P is of kind 2 of 2, which has 4 Si at 1.89 Å in the perfect crystal. The two parts aren't bonded to each other, but lie on opposite sides of one Si.", "r²SCAN": -3.76, "HSE06": -3.82, "PBEsol": -3.51}, {"member": "P_C–O_i(-1)", "note": "The P has 4 Si at 2.14 to 2.19 Å. The site of C that holds P is of kind 2 of 2, which has 4 Si at 1.89 Å in the perfect crystal.", "r²SCAN": -4.04, "HSE06": -4.1, "PBEsol": -3.81}, {"member": "P_C–P_Si(0), its first P", "note": "The P has 3 Si at 2.14 to 2.15 Å and 1 P at 2.40 Å. The site of C that holds P is of kind 1 of 2, which has 4 Si at 1.88 to 1.90 Å in the perfect crystal. The site of Si that holds P is of kind 1 of 2, which has 4 C at 1.88 to 1.89 Å in the perfect crystal.", "r²SCAN": -4.1, "HSE06": -4.18, "PBEsol": -3.82}, {"member": "P_C–P_Si(0), its second P", "note": "The P has 3 C at 1.81 to 1.82 Å, 1 P at 2.40 Å and 3 Si at 2.54 to 2.55 Å. The site of C that holds P is of kind 1 of 2, which has 4 Si at 1.88 to 1.90 Å in the perfect crystal. The site of Si that holds P is of kind 1 of 2, which has 4 C at 1.88 to 1.89 Å in the perfect crystal.", "r²SCAN": -2.04, "HSE06": -2.1, "PBEsol": -1.88}, {"member": "P_C–Sc_Si(0)", "note": "The P has 3 Si at 2.14 Å and 1 Sc at 2.43 Å. The site of C that holds P is of kind 2 of 2, which has 4 Si at 1.89 Å in the perfect crystal. The site of Si that holds Sc is of kind 1 of 2, which has 4 C at 1.88 to 1.89 Å in the perfect crystal.", "r²SCAN": -4.03, "HSE06": -4.07, "PBEsol": -3.76}, {"member": "P_C–Si_C(+1)", "note": "The P has 4 Si at 2.13 to 2.15 Å. The site of C that holds P is of kind 1 of 2, which has 4 Si at 1.88 to 1.90 Å in the perfect crystal. The site of C that holds Si is of kind 2 of 2, which has 4 Si at 1.89 Å in the perfect crystal.", "r²SCAN": -3.09, "HSE06": -3.13, "PBEsol": -2.88}, {"member": "P_C–Ti_Si(+1)", "note": "The P has 3 Si at 2.16 Å and 1 Ti at 2.39 Å. The site of C that holds P is of kind 2 of 2, which has 4 Si at 1.89 Å in the perfect crystal. The site of Si that holds Ti is of kind 1 of 2, which has 4 C at 1.88 to 1.89 Å in the perfect crystal.", "r²SCAN": -3.46, "HSE06": -3.49, "PBEsol": -3.21}, {"member": "P_C–V_Si(+2)", "note": "The P has 3 Si at 2.18 Å and 1 V at 2.34 Å. The site of C that holds P is of kind 2 of 2, which has 4 Si at 1.89 Å in the perfect crystal. The site of Si that holds V is of kind 1 of 2, which has 4 C at 1.88 to 1.89 Å in the perfect crystal.", "r²SCAN": -2.87, "HSE06": -2.86, "PBEsol": -2.65}, {"member": "P_C–v_C(+1)", "note": "The P has 4 Si at 2.15 to 2.25 Å. The empty site of C is of kind 2 of 2, which has 4 Si at 1.89 Å in the perfect crystal. The site of C that holds P is of kind 1 of 2, which has 4 Si at 1.88 to 1.90 Å in the perfect crystal.", "r²SCAN": -2.97, "HSE06": -3.0, "PBEsol": -2.77}, {"member": "P_C–v_C(-1)", "note": "The P has 4 Si at 2.15 to 2.28 Å. The site of C that holds P is of kind 1 of 2, which has 4 Si at 1.88 to 1.90 Å in the perfect crystal.", "r²SCAN": -4.25, "HSE06": -4.3, "PBEsol": -3.99}, {"member": "P_C–v_Si(-3)", "note": "The P has 3 Si at 2.18 Å. The empty site of Si is of kind 1 of 2, which has 4 C at 1.88 to 1.89 Å in the perfect crystal. The site of C that holds P is of kind 2 of 2, which has 4 Si at 1.89 Å in the perfect crystal.", "r²SCAN": -5.35, "HSE06": -5.37, "PBEsol": -4.99}, {"member": "P_Si–C_i(-1)", "note": "The P has 4 C at 1.62 to 1.83 Å. The site of Si that holds P is of kind 2 of 2, which has 4 C at 1.89 to 1.90 Å in the perfect crystal.", "r²SCAN": -2.04, "HSE06": -2.07, "PBEsol": -1.93}, {"member": "P_Si–F_i(0)", "note": "The P has 4 C at 1.82 to 1.85 Å. The site of Si that holds P is of kind 1 of 2, which has 4 C at 1.88 to 1.89 Å in the perfect crystal.", "r²SCAN": -0.44, "HSE06": -0.44, "PBEsol": -0.42}, {"member": "P_Si–H_i(0)", "note": "The P has 1 H at 1.58 Å and 4 C at 1.84 to 1.98 Å. The site of Si that holds P is of kind 2 of 2, which has 4 C at 1.89 to 1.90 Å in the perfect crystal.", "r²SCAN": -0.83, "HSE06": -0.82, "PBEsol": -0.81}, {"member": "P_Si–N_i(0)", "note": "The P has 1 N at 1.57 Å and 3 C at 1.79 to 1.81 Å. The site of Si that holds P is of kind 2 of 2, which has 4 C at 1.89 to 1.90 Å in the perfect crystal.", "r²SCAN": -0.84, "HSE06": -0.84, "PBEsol": -0.81}, {"member": "P_Si–O_i(+1)", "note": "The P has 4 C at 1.78 to 1.82 Å. The site of Si that holds P is of kind 1 of 2, which has 4 C at 1.88 to 1.89 Å in the perfect crystal. The site of C that holds C and O is of kind 1 of 2, which has 4 Si at 1.88 to 1.90 Å in the perfect crystal.", "r²SCAN": -0.19, "HSE06": -0.18, "PBEsol": -0.18}, {"member": "P_Si–O_i(-1)", "note": "The P has 1 O at 1.77 Å and 4 C at 1.88 to 1.92 Å. The site of Si that holds P is of kind 1 of 2, which has 4 C at 1.88 to 1.89 Å in the perfect crystal.", "r²SCAN": -0.94, "HSE06": -0.94, "PBEsol": -0.91}, {"member": "P_Si–S_C(+1)", "note": "The P has 3 C at 1.81 Å and 3 Si at 2.47 to 2.48 Å. The site of Si that holds P is of kind 1 of 2, which has 4 C at 1.88 to 1.89 Å in the perfect crystal. The site of C that holds S is of kind 1 of 2, which has 4 Si at 1.88 to 1.90 Å in the perfect crystal.", "r²SCAN": -1.75, "HSE06": -1.83, "PBEsol": -1.6}, {"member": "P_Si–Sc_Si(0)", "note": "The P has 4 C at 1.75 to 1.83 Å. The site of Si that holds P is of kind 1 of 2, which has 4 C at 1.88 to 1.89 Å in the perfect crystal. The site of Si that holds Sc is of kind 1 of 2, which has 4 C at 1.88 to 1.89 Å in the perfect crystal.", "r²SCAN": -0.52, "HSE06": -0.52, "PBEsol": -0.52}, {"member": "P_Si–Ti_Si(+1)", "note": "The P has 4 C at 1.78 to 1.83 Å. The site of Si that holds Ti is of kind 1 of 2, which has 4 C at 1.88 to 1.89 Å in the perfect crystal. The site of Si that holds P is of kind 1 of 2, which has 4 C at 1.88 to 1.89 Å in the perfect crystal.", "r²SCAN": -0.07, "HSE06": -0.06, "PBEsol": -0.07}, {"member": "P_Si–v_C(+1)", "note": "The P has 3 C at 1.86 Å. The empty site of C is of kind 1 of 2, which has 4 Si at 1.88 to 1.90 Å in the perfect crystal. The site of Si that holds P is of kind 2 of 2, which has 4 C at 1.89 to 1.90 Å in the perfect crystal.", "r²SCAN": -2.01, "HSE06": -2.03, "PBEsol": -1.8}, {"member": "P_Si–v_C(-1)", "note": "The P has 3 C at 1.86 to 1.88 Å. The empty site of C is of kind 2 of 2, which has 4 Si at 1.89 Å in the perfect crystal. The site of Si that holds P is of kind 2 of 2, which has 4 C at 1.89 to 1.90 Å in the perfect crystal.", "r²SCAN": -2.54, "HSE06": -2.56, "PBEsol": -2.36}, {"member": "P_Si–v_Si(-3)", "note": "The P has 4 C at 1.69 to 1.85 Å. The empty site of Si is of kind 1 of 2, which has 4 C at 1.88 to 1.89 Å in the perfect crystal. The site of Si that holds P is of kind 2 of 2, which has 4 C at 1.89 to 1.90 Å in the perfect crystal.", "r²SCAN": -2.0, "HSE06": -2.0, "PBEsol": -1.95}], "agreement": {"margin": 0.1, "all methods": {"on_each_member's_sign": {"agree": 51, "disagree": 0, "too_close_to_tell": 3}, "on_each_pair's_order": {"agree": 1353, "disagree": 0, "too_close_to_tell": 78}}, "HSE06 against r²SCAN": {"on_each_member's_sign": {"agree": 51, "disagree": 0, "too_close_to_tell": 3}, "on_each_pair's_order": {"agree": 1361, "disagree": 0, "too_close_to_tell": 70}, "mean_difference": -0.0343, "mean_absolute_difference_as_percent_of_the_mean_size": 1.5, "mean_absolute_difference_in_changes_between_members_as_percent_of_their_mean_size": 2.1}, "PBEsol against r²SCAN": {"on_each_member's_sign": {"agree": 51, "disagree": 0, "too_close_to_tell": 3}, "on_each_pair's_order": {"agree": 1355, "disagree": 0, "too_close_to_tell": 76}, "mean_difference": 0.158, "mean_absolute_difference_as_percent_of_the_mean_size": 6.6, "mean_absolute_difference_in_changes_between_members_as_percent_of_their_mean_size": 6.9}}}]}